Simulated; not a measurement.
{"property": "how strain changes a point defect's energies", "host": "zinc-blende GaP", "formula": "GaP", "defect": "Mg on a site of Ga paired with a vacancy of Ga", "symbol": "Mg_Ga–v_Ga", "method": "Plane-wave PAW DFT, in a supercell of 256 sites with one k-point away from Γ, Gaussian smearing of 0.01 eV and no symmetry, at 0 K and without vibrations, dispersion or spin–orbit coupling. Each charge starts from its own lowest site, structure and spin, which a search of many sites, rebonded shapes and random moves had found in r²SCAN and HSE06, without strain and with an older build. Other low shapes or spins were tried again here, and any that came lower was taken. HSE06 relaxed the atoms to 0.005 eV/Å without strain, and to 0.01 at each strain of the series. DD-r²SCAN and r²SCAN each moved the atoms again, without strain. Each method has its own lattice and elastic constants, and its cutoff's middle is 390 eV in HSE06, 450 eV in DD-r²SCAN and 450 eV in r²SCAN. DD-r²SCAN is a dielectric-dependent global hybrid on r²SCAN, whose 10.7% of exact exchange is the inverse of r²SCAN's optical permittivity. G₀W₀ gives only the slope of the host's gap, on r²SCAN's orbitals and lattice and among 6×6×6 k-points. Each relaxed cell was searched for lower electronic states, with an open shell's net spin held. A strained one starts from the unstrained structure and magnetic order, so another form may come lower under strain. Dipoles come from the stress less the perfect supercell's, averaged over the defect's own symmetry. Charged formation energies have Kumagai and Oba's correction, with r²SCAN's static permittivity and its slope in the strain. Their dipoles take the band edge's own slope, in place of the program's estimated offset.", "known_error": "Against measurements, and as a share of their mean size, HSE06 missed the volumes of 12 dopants in Si, Ge, GaAs and diamond by 20% on average, the pressure shifts of 16 levels in Si, Ge, GaAs and InP by 19%, and the traceless dipoles of 6 defects in Si and diamond by 26%, with every clear sign right. Most of those levels' shifts are largely the band's own. No other host was checked, and so no oxide or nitride.", "definitions": "Strain and stress are positive in tension. The conventional cell's a lies along x and its b in the plane of x and y, and tensors are listed as xx, yy, zz, yz, xz and xy. The elastic dipole is minus the formation energy's slope in the strain, with the atoms' chemical potentials fixed. The relaxation volume is that energy's slope in the pressure, where 1 Å³ is 6.24 meV/GPa. It's the crystal's change of volume at a fixed number of sites. An atom's listed neighbours are only its nearest, and may leave out bonds that are over about a tenth longer. So these volumes and the series leave out the new site that a vacancy's atom may take elsewhere, which its formation volume and enthalpy would include. A charged defect's values depend on where its electrons go, and have the Fermi level tied to the valence band's top unless they name the conduction band. Where a strain splits either edge, dipoles and slopes take its mean, while the series takes the highest valence state and the lowest conduction one. Under biaxial strain the crystal is a film on the named plane with a free face, and under uniaxial stress a bar along the named direction with free sides, both by linear elasticity. Slopes are for the printed orientation under each equivalent plane or direction. The series takes at each sign the one that lowers the energy most, as if the defect could turn. Each charge is oriented and turned by itself, so the difference of two charges' printed slopes needn't be a level's.", "notes": ["At the charge -3: In the search this pair lay above its separated parts at every Fermi level, so it isn't bound, and would last only while they can't move.", "At the charge -4: In the search this pair lay above its separated parts at every Fermi level, so it isn't bound, and would last only while they can't move.", "By the search it can also take the charge -1 and 0, at which it wasn't strained.", "In HSE06 the correction for the charge's images gives +4 Å³ of the relaxation volume of the charge -4, which is less sure for that."], "host_crystal": {"space_group": "F-43m", "a_b_c_Å": {"HSE06": [5.465, 5.465, 5.465], "DD-r²SCAN": [5.444, 5.444, 5.444], "r²SCAN": [5.452, 5.452, 5.452]}, "volume_per_atom_Å3": {"HSE06": 20.4, "DD-r²SCAN": 20.17, "r²SCAN": 20.26}, "bulk_modulus_GPa": {"HSE06": 88, "DD-r²SCAN": 91, "r²SCAN": 88}, "elastic_constants_in_HSE06_GPa": {"C11": 142, "C12": 61, "C44": 72}, "band_gap_eV": {"HSE06": 2.27, "DD-r²SCAN": 2.35, "r²SCAN": 1.85}, "gap_under_pressure_meV_per_GPa": {"HSE06": -20.1, "DD-r²SCAN": -17.8, "r²SCAN": -19.1, "G₀W₀": -13.3}, "dipole_to_add_per_unit_charge_for_the_conduction_band_in_HSE06_eV": [-1.8, -1.8, -1.8, 0.0, 0.0, 0.0]}, "states": [{"charge": -2, "net_spin_μB": 0, "structure_in_HSE06": {"point_group_within_0.04_Å": "m", "in_words": "One Mg has 4 P at 2.48 to 2.73 Å, and lies 0.46 Å from a site of Ga, which in the perfect crystal has 4 neighbours at a mean 2.37 Å. A site of Ga, which in the perfect crystal has 4 neighbours at a mean 2.37 Å, is empty, with 1 P at 1.75 Å, 1 P at 1.97 Å and 2 P at 2.22 Å from its middle. The host's other largest moves are P by 0.87 Å and P by 0.60 Å.", "nearest_atoms_Å": ["Mg 1.20 0.00 1.20", "P -0.46 -1.39 -0.46", "P -2.14 -1.45 -2.14", "P -2.47 1.30 0.08", "P 0.08 1.30 -2.47", "P 2.89 1.42 0.07", "P 0.07 1.42 2.89", "P 2.79 -1.34 2.79"]}, "Bader_charges_and_volumes_in_HSE06": "Mg +1.60 e and 7.3 Å³; the perfect host's Ga +0.97 e and 14.6 Å³; the perfect host's P -0.97 e and 26.2 Å³", "elastic_dipole_eV": {"HSE06": [-11.2, -0.6, -11.2, 1.1, -11.7, 1.1], "DD-r²SCAN": [-10.8, 0.1, -10.8, 1.1, -12.0, 1.1], "r²SCAN": [-10.7, -0.2, -10.7, 1.0, -11.7, 1.0]}, "relaxation_volume_Å3": {"HSE06": -14.0, "DD-r²SCAN": -12.7, "r²SCAN": -13.1}, "relaxation_volume_with_the_Fermi_level_at_the_conduction_band_Å3": {"HSE06": -7.6, "DD-r²SCAN": -7.0, "r²SCAN": -7.0}, "slopes_of_the_formation_energy": {"meV_per_%_of_biaxial_strain": {"(0 0 1), (1 0 0)": {"HSE06": 22, "DD-r²SCAN": 15, "r²SCAN": 18}, "(0 1 0)": {"HSE06": 220, "DD-r²SCAN": 217, "r²SCAN": 211}}, "meV_per_%_of_strain_under_uniaxial_stress": {"[1 1 0], [0 1 1]": {"HSE06": -1, "DD-r²SCAN": -4, "r²SCAN": -1}, "[1 -1 0], [0 1 -1]": {"HSE06": 22, "DD-r²SCAN": 19, "r²SCAN": 19}, "[1 0 -1]": {"HSE06": -12, "DD-r²SCAN": -16, "r²SCAN": -15}, "[1 0 1]": {"HSE06": 227, "DD-r²SCAN": 229, "r²SCAN": 223}}}}, {"charge": -3, "net_spin_μB": 1, "structure_in_HSE06": {"point_group_within_0.04_Å": "m", "in_words": "One Mg has 4 P at 2.48 to 2.54 Å, and lies 0.25 Å from a site of Ga, which in the perfect crystal has 4 neighbours at a mean 2.37 Å. A site of Ga, which in the perfect crystal has 4 neighbours at a mean 2.37 Å, is empty, with 4 P at 2.05 to 2.19 Å from its middle. The host's other largest moves are P by 0.42 Å. The largest moments, in μB, are 0.42 on P and 0.21 on P.", "nearest_atoms_Å": ["Mg -1.28 1.28 0.00", "P 0.21 -0.21 1.39", "P 2.45 -2.45 1.33", "P 0.01 -2.52 -1.27", "P 2.52 -0.01 -1.27", "P -2.85 0.01 -1.43", "P -0.01 2.85 -1.43", "P -2.79 2.79 1.38"]}, "Bader_charges_and_volumes_in_HSE06": "Mg +1.59 e and 6.7 Å³", "elastic_dipole_eV": {"HSE06": [-5.2, -5.2, -0.4, -0.9, 0.9, 5.2], "DD-r²SCAN": [-4.7, -4.7, 0.2, -0.9, 0.9, 5.4], "r²SCAN": [-4.9, -4.9, -0.2, -0.7, 0.7, 5.2]}, "relaxation_volume_Å3": {"HSE06": -6.6, "DD-r²SCAN": -5.4, "r²SCAN": -6.1}, "relaxation_volume_with_the_Fermi_level_at_the_conduction_band_Å3": {"HSE06": 3.1, "DD-r²SCAN": 3.1, "r²SCAN": 3.0}, "slopes_of_the_formation_energy": {"meV_per_%_of_biaxial_strain": {"(0 0 1)": {"HSE06": 100, "DD-r²SCAN": 96, "r²SCAN": 97}, "(0 1 0), (1 0 0)": {"HSE06": 11, "DD-r²SCAN": 5, "r²SCAN": 9}}, "meV_per_%_of_strain_under_uniaxial_stress": {"[1 1 0], [0 1 -1], [1 0 1]": {"HSE06": -4, "DD-r²SCAN": -7, "r²SCAN": -3}, "[1 -1 0]": {"HSE06": 103, "DD-r²SCAN": 102, "r²SCAN": 101}, "[1 0 -1], [0 1 1]": {"HSE06": 15, "DD-r²SCAN": 11, "r²SCAN": 12}}}}, {"charge": -4, "net_spin_μB": 0, "structure_in_HSE06": {"point_group_within_0.04_Å": "m", "in_words": "One Mg has 4 P at 2.44 to 2.51 Å, and lies 0.21 Å from a site of Ga, which in the perfect crystal has 4 neighbours at a mean 2.37 Å. A site of Ga, which in the perfect crystal has 4 neighbours at a mean 2.37 Å, is empty, with 4 P at 2.05 to 2.17 Å from its middle. The host's other largest moves are P by 0.36 Å.", "nearest_atoms_Å": ["Mg 1.30 0.05 -1.30", "P -0.19 1.27 0.19", "P -2.55 1.19 2.55", "P -0.04 -1.30 2.54", "P -2.54 -1.30 0.04", "P 0.01 -1.46 -2.82", "P 2.82 -1.46 -0.01", "P 2.82 1.35 -2.82"]}, "Bader_charges_and_volumes_in_HSE06": "Mg +1.59 e and 6.6 Å³", "elastic_dipole_eV": {"HSE06": [-2.4, -1.3, -2.4, 0.1, 0.5, -0.1], "DD-r²SCAN": [-1.8, -0.6, -1.8, 0.1, 0.5, -0.1], "r²SCAN": [-2.3, -1.1, -2.3, 0.1, 0.5, -0.1]}, "relaxation_volume_Å3": {"HSE06": -3.8, "DD-r²SCAN": -2.5, "r²SCAN": -3.4}, "relaxation_volume_with_the_Fermi_level_at_the_conduction_band_Å3": {"HSE06": 9.1, "DD-r²SCAN": 8.9, "r²SCAN": 8.9}, "slopes_of_the_formation_energy": {"meV_per_%_of_biaxial_strain": {"(0 0 1), (1 0 0)": {"HSE06": 17, "DD-r²SCAN": 9, "r²SCAN": 14}, "(0 1 0)": {"HSE06": 38, "DD-r²SCAN": 31, "r²SCAN": 36}}, "meV_per_%_of_strain_under_uniaxial_stress": {"[1 1 0], [0 1 -1]": {"HSE06": 9, "DD-r²SCAN": 6, "r²SCAN": 8}, "[1 -1 0], [0 1 1]": {"HSE06": 7, "DD-r²SCAN": 3, "r²SCAN": 6}, "[1 0 -1]": {"HSE06": 23, "DD-r²SCAN": 20, "r²SCAN": 23}, "[1 0 1]": {"HSE06": 13, "DD-r²SCAN": 10, "r²SCAN": 13}}}}], "levels": [{"transition": "(-2/-3)", "above_the_valence_band_eV": {"HSE06": 1.36, "DD-r²SCAN": 1.29, "r²SCAN": 1.0}, "growth_of_its_distance_from_the_valence_band_meV_per_GPa": {"HSE06": 47, "DD-r²SCAN": 45, "r²SCAN": 44}, "growth_of_its_distance_from_the_conduction_band_meV_per_GPa": {"HSE06": -67, "DD-r²SCAN": -63, "r²SCAN": -63}}, {"transition": "(-3/-4)", "above_the_valence_band_eV": {"HSE06": 1.7, "DD-r²SCAN": 1.76, "r²SCAN": 1.47}, "growth_of_its_distance_from_the_valence_band_meV_per_GPa": {"HSE06": 17, "DD-r²SCAN": 18, "r²SCAN": 17}, "growth_of_its_distance_from_the_conduction_band_meV_per_GPa": {"HSE06": -37, "DD-r²SCAN": -36, "r²SCAN": -36}}], "agreement_of_the_methods": "Each of the defect's volumes and slopes has 3 methods. Of the 24 that aren't close to zero, they agree on every sign, and their range is a median 11% of the largest size. They agree on the order of the charges' volumes.", "series_in_HSE06": {"hydrostatic_pressure": {"volume_change_%": [-1.5, 0.0, 1.5], "pressure_GPa": [1.36, 0.0, -1.27], "band_gap_eV": [2.246, 2.271, 2.295], "charge_-2": {"change_in_formation_energy_meV": [-126, 0, 104], "mean_distance_from_Mg_to_its_4_nearest_P_Å": [2.556, 2.573, 2.591], "mean_distance_from_an_empty_site_of_Ga_to_its_neighbours_Å": [2.013, 2.039, 2.067]}, "charge_-3": {"change_in_formation_energy_meV": [-69, 0, 24], "mean_distance_from_Mg_to_its_4_nearest_P_Å": [2.495, 2.503, 2.492], "mean_distance_from_an_empty_site_of_Ga_to_its_neighbours_Å": [2.092, 2.14, 2.234]}, "charge_-4": {"change_in_formation_energy_meV": [-43, 0, 20], "mean_distance_from_Mg_to_its_4_nearest_P_Å": [2.476, 2.488, 2.5], "mean_distance_from_an_empty_site_of_Ga_to_its_neighbours_Å": [2.096, 2.134, 2.173]}, "(-2/-3)_above_the_valence_band_eV": [1.417, 1.36, 1.279], "(-3/-4)_above_the_valence_band_eV": [1.727, 1.702, 1.698]}, "biaxial_strain_on_(0 0 1)_unless_another_is_named": {"strain_%": [-2.0, -1.0, 0.0, 1.0, 2.0], "stress_GPa": [-3.21, -1.55, 0.0, 1.46, 2.82], "volume_change_per_unit_strain": 1.14, "band_gap_eV": [2.046, 2.16, 2.271, 2.114, 1.959], "rise_of_the_valence_top_beyond_its_mean_slope_meV": [81, 38, 0, 71, 139], "what_spin–orbit_coupling_would_add_to_that_rise_meV": [0, 0, 0, -18, -24], "charge_-2": {"plane": ["(0 1 0)", "(0 1 0)", null, "(0 0 1)", "(0 0 1)"], "change_in_formation_energy_meV": [-673, -314, 0, -133, -284], "mean_distance_from_Mg_to_its_4_nearest_P_Å": [2.546, 2.56, 2.573, 2.587, 2.601], "mean_distance_from_an_empty_site_of_Ga_to_its_neighbours_Å": [2.022, 2.03, 2.039, 2.066, 2.091]}, "charge_-3": {"plane": ["(0 0 1)", "(0 0 1)", null, "(0 1 0)", "(0 1 0)"], "change_in_formation_energy_meV": [-524, -237, 0, -219, -461], "mean_distance_from_Mg_to_its_4_nearest_P_Å": [2.493, 2.5, 2.503, 2.503, 2.504], "mean_distance_from_an_empty_site_of_Ga_to_its_neighbours_Å": [2.078, 2.105, 2.14, 2.194, 2.251]}, "charge_-4": {"plane": ["(0 1 0)", "(0 1 0)", null, "(0 0 1)", "(0 0 1)"], "change_in_formation_energy_meV": [-454, -204, 0, -281, -578], "mean_distance_from_Mg_to_its_4_nearest_P_Å": [2.47, 2.479, 2.488, 2.498, 2.509], "mean_distance_from_an_empty_site_of_Ga_to_its_neighbours_Å": [2.089, 2.111, 2.134, 2.166, 2.198]}, "(-2/-3)_above_the_valence_band_eV": [1.508, 1.437, 1.36, 1.274, 1.182], "(-3/-4)_above_the_valence_band_eV": [1.772, 1.735, 1.702, 1.64, 1.585]}, "uniaxial_stress_along_[1 1 0]_unless_another_is_named": {"strain_%": [-1.0, 0.0, 1.0], "stress_GPa": [-1.5, 0.0, 1.44], "volume_change_per_unit_strain": 0.56, "band_gap_eV": [2.175, 2.271, 2.183], "rise_of_the_valence_top_beyond_its_mean_slope_meV": [60, 0, 34], "what_spin–orbit_coupling_would_add_to_that_rise_meV": [-17, 0, -6], "charge_-2": {"direction": ["[1 0 1]", null, "[1 0 -1]"], "change_in_formation_energy_meV": [-356, 0, -87], "mean_distance_from_Mg_to_its_4_nearest_P_Å": [2.564, 2.573, 2.578], "mean_distance_from_an_empty_site_of_Ga_to_its_neighbours_Å": [2.043, 2.039, 2.052]}, "charge_-3": {"direction": ["[1 -1 0]", null, "[1 1 0]"], "change_in_formation_energy_meV": [-294, 0, -113], "mean_distance_from_Mg_to_its_4_nearest_P_Å": [2.503, 2.503, 2.506], "mean_distance_from_an_empty_site_of_Ga_to_its_neighbours_Å": [2.122, 2.14, 2.158]}, "charge_-4": {"direction": ["[1 0 -1]", null, "[1 -1 0]"], "change_in_formation_energy_meV": [-269, 0, -135], "mean_distance_from_Mg_to_its_4_nearest_P_Å": [2.484, 2.488, 2.493], "mean_distance_from_an_empty_site_of_Ga_to_its_neighbours_Å": [2.125, 2.134, 2.15]}, "(-2/-3)_above_the_valence_band_eV": [1.421, 1.36, 1.334], "(-3/-4)_above_the_valence_band_eV": [1.727, 1.702, 1.679]}}, "run_times": ["r²SCAN relaxation and search for lower states of the perfect supercell, in the DFT code (256 atoms): 176 s on 32 vCPUs (AMD EPYC).", "r²SCAN relaxation, in the DFT code, 4 runs (255 atoms): 262 to 1,306 s each on 16 vCPUs (Intel Xeon).", "HSE06 relaxation and search for lower states of the perfect supercell, in the DFT code (256 atoms): 56 s on one H200.", "HSE06 relaxation and search for lower states, in the DFT code, 3 runs (255 atoms): 67 to 72 s each on one H100.", "HSE06 relaxations and searches for lower states under strain of the perfect supercell, in the DFT code, 6 runs (256 atoms): 92 to 179 s each on one H200.", "HSE06 relaxations and searches for lower states under strain of the perfect supercell, in the DFT code (256 atoms): 179 s on one H100.", "HSE06 relaxations and searches for lower states under strain, in the DFT code, 3 runs (255 atoms): 448 to 523 s each on one H100.", "DD-r²SCAN relaxation and search for lower states of the perfect supercell, in the DFT code (256 atoms): 72 s on one H100.", "DD-r²SCAN relaxation and search for lower states, in the DFT code, 3 runs (255 atoms): 80 to 95 s each on one H100.", "r²SCAN relaxation and search for lower states, in the DFT code, 3 runs (255 atoms): 225 to 708 s each on 32 vCPUs (AMD EPYC, AMD EPYC 9755, Intel Xeon)."]}